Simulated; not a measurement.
{"formula": "La3BC3", "space_group": "Cmcm", "property": "Bader charges", "method": {"name": "r²SCAN, with Bader's analysis of the density", "program": "our DFT code", "known_error": "In our tests on over 100 crystals, our DFT code's and VASP's mean charges of an element differed by 0.01 e in the median, and by about 0.3 e at most, in perchlorates, where our DFT code's match a calculation with all the electrons."}, "notes": ["Sites are numbered by element in the order of the structure's list, and are given only where an element's atoms differ by 0.05 e or more.", "A Bader charge is not an oxidation state: in a salt it's usually smaller, and in an alloy it also counts how the atoms share the space.", "Our own script averages the atoms' charges, and gives any maximum of the density on a bond between two like atoms of a non-metal or metalloid to those atoms.", "Electrons between the atoms, as in an electride, count as an atom's unless the density has a maximum there."], "caution": "The crystal's structure or ground state is in some doubt; see the notes after the results.", "structure": {"cell": {"a": 5.536, "b": 5.822, "c": 16.04}, "sites": [["La", "4c", 0, 0.1102, 0.25], ["La", "8f", 0, 0.3957, 0.5967], ["B", "4a", 0, 0, 0], ["C", "4c", 0, 0.6735, 0.25], ["C", "8f", 0, 0.1299, 0.0775]], "relaxed_in": "r²SCAN", "starting_structure": "a guess, made by putting other elements into another crystal's structure, and relaxing or resizing it with learned potentials"}, "values": {"mean_charges_e": {"La": 1.65, "B": 1.59, "C": -2.18}, "charges_of_unlike_sites_e": {"C1": -1.96, "C2": -2.29}, "mean_basin_volumes_Å3": {"La": 21.4, "B": 4.9, "C": 20.1}}, "ground_state": {"method": "r²SCAN", "program": "our DFT code", "energy_above_hull_meV_per_atom": 37, "magnetic_order": "none"}, "notes_on_the_results": {"notes": ["The remaining notes are on the crystal's structure and ground state.", "The crystal's relaxation moved far from the starting structure.", "The ground state's bands, in r²SCAN, touch or overlap only slightly, and that functional can close a real gap."]}, "run_times": {"this_property": ["Our DFT code, r²SCAN single point with Bader charges (14 atoms, 324 k-points): 12 s on 16 vCPUs (AMD EPYC)."]}}